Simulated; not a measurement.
{"material": "amorphous Si₄₄Sr₄₄Al₁₂ oxide", "family": "silicate, aluminate and oxynitride glasses", "design": {"Al": 12, "Mg": 0, "Sr": 44, "La": 0, "Y": 0, "Sc": 0, "Ta": 0, "Ti": 0, "nitrogen": 0}, "nominal_atomic_percent": {"Si": 17.6, "Sr": 17.6, "Al": 4.8, "O": 60.0}, "method": "One small cell of this glass, which a learned potential quenched from the melt. r²SCAN in the DFT code relaxed the atoms without spin, in a cell whose volume the potential had set, and HSE06 was run on the result. A gap lies between a cell's highest filled and lowest empty levels at Γ, so tail and defect states count. The formation energy is from the elements' crystals and O₂ and N₂ molecules, with no correction. The quench is many orders of magnitude faster than any real melt's, and the glass has no hydrogen or pores, so a deposited film may be denser or lighter. This composition may crystallise or unmix when it is really melted.", "check_against_measurements": "None of these values has been checked against measurements.", "atoms_in_the_cell": {"Al": 4, "O": 48, "Si": 14, "Sr": 14}, "shows_crystalline_order": false, "formation_energy_ev_per_atom": -3.166, "r2scan_gap_ev": 4.27, "hse06_gap_ev": 5.319, "relaxation": {"converged": true, "steps": 6, "energy_change_ev": -0.076, "largest_force_left_ev_per_angstrom": 0.039}, "structure_from_the_learned_potential": {"cubic_cell_side_angstrom": 10.651, "positions_angstrom": {"Al": [[10.636, 6.756, 4.412], [8.977, 7.774, 0.674], [4.906, 1.565, 4.306], [7.77, 5.084, 2.243]], "O": [[1.233, 7.828, 8.771], [6.504, 5.296, 3.457], [3.744, 5.936, 2.216], [8.121, 9.28, 4.529], [6.798, 2.428, 9.7], [5.059, 3.356, 4.611], [6.208, 1.346, 3.204], [5.251, 5.777, 5.673], [3.388, 4.675, 7.258], [9.95, 3.644, 6.409], [9.817, 0.135, 3.145], [8.486, 5.548, 7.719], [1.173, 7.411, 5.55], [9.405, 6.052, 5.389], [9.141, 4.284, 2.941], [6.477, 9.858, 9.302], [0.578, 2.865, 3.704], [0.543, 5.363, 9.683], [0.496, 3.966, 1.256], [8.436, 8.041, 9.644], [7.99, 0.897, 6.094], [5.159, 7.114, 0.362], [9.117, 10.576, 9.22], [7.447, 4.137, 5.623], [3.46, 1.251, 3.313], [9.05, 3.851, 10.215], [8.418, 1.75, 1.114], [2.57, 6.846, 0.066], [0.681, 2.639, 9.645], [3.757, 0.442, 8.265], [2.018, 1.633, 6.54], [8.441, 9.109, 1.744], [0.086, 7.548, 0.536], [4.54, 0.846, 5.86], [4.337, 9.714, 1.799], [1.826, 10.501, 1.834], [7.968, 9.149, 7.25], [0.782, 5.515, 3.459], [10.168, 10.055, 6.103], [5.233, 6.448, 8.267], [8.116, 6.436, 1.28], [3.849, 1.473, 0.732], [3.503, 7.384, 6.77], [4.111, 4.602, 10.597], [2.523, 9.736, 6.223], [6.984, 3.97, 1.132], [10.24, 8.11, 3.376], [3.319, 8.226, 4.226]], "Si": [[0.034, 3.945, 10.338], [7.819, 2.903, 0.184], [8.824, 4.813, 6.346], [0.115, 4.136, 2.841], [3.957, 6.06, 0.607], [7.991, 9.454, 8.919], [1.068, 6.893, 10.034], [9.155, 9.333, 3.22], [2.631, 8.175, 5.66], [3.19, 0.51, 6.76], [3.376, 0.388, 1.861], [8.57, 10.046, 5.959], [4.331, 5.96, 7.056], [6.058, 4.62, 4.886]], "Sr": [[8.394, 2.062, 3.867], [5.347, 7.639, 2.972], [1.986, 7.968, 2.251], [6.974, 5.728, 9.644], [4.687, 3.47, 2.015], [1.659, 3.991, 5.685], [1.225, 0.504, 4.299], [10.452, 0.577, 0.658], [6.394, 0.223, 0.989], [3.178, 2.818, 9.282], [10.253, 1.52, 7.59], [9.99, 7.565, 7.418], [4.161, 8.514, 9.126], [6.215, 1.128, 7.779]]}}, "structure_relaxed_by_dft": {"cubic_cell_side_angstrom": 10.651, "positions_angstrom": {"Al": [[10.621, 6.747, 4.43], [8.978, 7.766, 0.677], [4.948, 1.511, 4.293], [7.761, 5.077, 2.243]], "O": [[1.205, 7.843, 8.766], [6.498, 5.297, 3.459], [3.725, 5.98, 2.212], [8.124, 9.294, 4.522], [6.871, 2.445, 9.677], [5.105, 3.31, 4.596], [6.263, 1.239, 3.23], [5.235, 5.742, 5.666], [3.399, 4.629, 7.265], [9.936, 3.633, 6.378], [9.84, 0.123, 3.138], [8.479, 5.511, 7.732], [1.147, 7.419, 5.57], [9.38, 6.058, 5.4], [9.145, 4.272, 2.922], [6.457, 9.864, 9.282], [0.596, 2.849, 3.672], [0.576, 5.371, 9.677], [0.548, 4.018, 1.267], [8.42, 8.054, 9.651], [7.978, 0.889, 6.104], [5.168, 7.11, 0.354], [9.081, 10.597, 9.216], [7.441, 4.128, 5.627], [3.498, 1.252, 3.291], [9.064, 3.911, 10.28], [8.442, 1.768, 1.127], [2.58, 6.895, 0.055], [0.664, 2.652, 9.669], [3.749, 0.487, 8.273], [2.008, 1.616, 6.521], [8.464, 9.119, 1.74], [0.084, 7.541, 0.532], [4.528, 0.814, 5.85], [4.368, 9.713, 1.793], [1.857, 10.511, 1.804], [7.979, 9.141, 7.249], [0.781, 5.491, 3.509], [10.163, 10.073, 6.09], [5.216, 6.422, 8.266], [8.1, 6.44, 1.286], [3.899, 1.465, 0.721], [3.476, 7.33, 6.749], [4.072, 4.619, 10.606], [2.514, 9.713, 6.292], [6.952, 3.956, 1.143], [10.241, 8.108, 3.391], [3.264, 8.297, 4.23]], "Si": [[0.046, 3.977, 10.361], [7.842, 2.931, 0.202], [8.817, 4.807, 6.346], [0.117, 4.137, 2.841], [3.953, 6.08, 0.607], [7.975, 9.46, 8.915], [1.08, 6.908, 10.024], [9.162, 9.329, 3.225], [2.608, 8.173, 5.675], [3.186, 0.505, 6.766], [3.408, 0.381, 1.842], [8.566, 10.047, 5.962], [4.326, 5.929, 7.053], [6.06, 4.602, 4.877]], "Sr": [[8.417, 2.044, 3.858], [5.328, 7.675, 2.975], [1.972, 7.972, 2.245], [6.955, 5.734, 9.638], [4.598, 3.494, 2.031], [1.674, 3.976, 5.68], [1.258, 0.491, 4.268], [10.436, 0.557, 0.654], [6.408, 0.256, 0.97], [3.16, 2.84, 9.292], [10.223, 1.512, 7.591], [9.967, 7.553, 7.421], [4.193, 8.517, 9.109], [6.197, 1.173, 7.77]]}}, "run_times": ["a learned potential's quench at 7 K/ps in LAMMPS, 4 melts to a run, 4 runs (400 atoms): 3,091 to 3,201 s each on 4 vCPUs (AMD EPYC).", "a learned potential's quench of 6 small cells in LAMMPS (80 atoms): 279 s on 4 vCPUs (AMD EPYC).", "r²SCAN relaxation, 6 runs (80 atoms): 18 to 82 s each on 16 vCPUs (AMD EPYC).", "r²SCAN single point, 6 runs (80 atoms): 7 to 15 s each on 16 vCPUs (AMD EPYC, Intel Xeon).", "HSE06 single point, 6 runs (80 atoms): 14 to 30 s each on 16 vCPUs (AMD EPYC, Intel Xeon)."]}